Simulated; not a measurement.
{"property": "nucleation of a metal on a surface: a small cluster, flat against heaped", "metal": "Ti", "atoms": 3, "substrate": "Si(111), with one CH₃ on each top Si atom", "series": ["Ti clusters on Si(111), with one CH₃ on each top Si atom, by the number of atoms", "Clusters of 3 atoms on Si(111), with one CH₃ on each top Si atom, by the metal", "Clusters of 3 Ti atoms, by the substrate"], "slab": "The slab was cut from the bulk crystal, with 3 bilayers and an H-capped back. The lowest bilayer and its H are held. Its cell has 99 atoms. A cluster on top may be only metastable, and bindings can't be compared between metals here.", "method": "Plane-wave PAW DFT, with a dipole correction, a 2×2 k-mesh and 0.03 eV of Gaussian smearing, from which the energies are extrapolated to none. r²SCAN+rVV10 (cutoff 510 eV) chose the structures. PBEsol (510 eV) and rev-vdW-DF2 (510 eV) relaxed those again wherever they give a value, with no wider search. All are on r²SCAN+rVV10's lattice. In the DFT code each final energy had a search for lower electronic states with collinear spins, which doesn't try every magnetic order. There is no spin–orbit, zero-point or thermal term, and no vibrations were calculated. The free atom is in each method's lowest state, which needn't be the real atom's.", "search": "The learned potentials PET-MAD-S v1.6.0 and PET-OMat-S v1.0.0 (with D3) and a third one relaxed 434 random, grown and altered starts, some of them as deep as the lone adatom, and any that split or came within 4.3 Å of its periodic image was dropped. r²SCAN+rVV10 at 450 eV on a 1×1 k-mesh shifted off Γ began to relax 24 of their low structures, and went on with 13, of which 6 had the full settings. A potential also chose some of the relaxations' steps, but every structure here ends on DFT's own forces (at most 0.06 eV/Å, or 0.08 in the other relaxed methods). PBEsol's values for the heaped cluster of 3 are from another structure, which another search had chosen, and which is 0.06 eV lower in that method.", "definitions": "A cluster is heaped if an atom sits on top of others, or stands over 1.2 Å above one and clearly further from the slab, so an upright one counts. Any other is called flat, and can be tilted, puckered or even three-dimensional. Either may be a saddle. One under which a bond of the slab has parted counts apart, as reacted. Reactions, alloying and defects weren't searched for. But for their difference, the energies are of the lower of flat and heaped, and a positive binding is a gain.", "known_errors": "This method missed our own marks against measurements. In r²SCAN+rVV10, dimers' binding on metals had a median error of 47% (0.09 eV; always guessing the measured median gives 34%), too strong in 6 of 14, with the right sign in 10 of 11 changes over 0.1 eV. Lone atoms' binding, nearly all on metals, had a median error of 26% (0.53 eV; always guessing the measured median gives 15%), too strong in 21 of 26, with the right sign in 48 of 62 changes over 0.1 eV. Whether the flat cluster of six is the lower gave the observed wetting in 50 of 59 pairs, and wrongly said 'wets' in 9 and 'does not wet' in 0, while guessing that metals alone are wetted gets 50. No nitride, silica or passivated face was among these. A search of twice the effort from another seed, on 25 random pairs of this sort, ended over 0.1 eV lower for 8 of 129 structures and as much higher for 1 (by at most 1.2 eV, or 11% of that one's binding against free atoms). It found 6 forms that the first hadn't, and missed 3. With a denser mesh (and a metal one layer thicker) or a wider sheet, the binding per atom of 12 clusters of four against free atoms moved by at most 0.09 eV (2%). Heaped less flat moved by at most 0.11 eV (10% of its mean size), but for one case whose new search missed the lowest heap, by 2.0 eV.", "doubts": ["Some of these results are doubtful; see the notes after them."], "agreement_on_the_sign": {"binding per atom, against lone adatoms": "all 3 methods agree"}, "reacted_over_the_lowest_intact_in_r²SCAN+rVV10_eV": -5.4, "structures_in_r²SCAN+rVV10": {"surface_cell_ang": [[11.53, 0.0], [-5.77, 9.99]], "flat": {"shape": "planar", "raised_atoms": 0, "distances_between_neighbours_ang": [2.26, 2.29, 2.4], "each_atom's_nearest_in_the_slab_ang": ["H 2.17, H 2.37, C 2.59", "H 2.14, H 2.40, C 2.57", "H 2.17, H 2.33, C 2.56"], "heights_over_the_clean_slab's_highest_atom_but_H_ang": [2.35, 2.35, 2.34], "largest_move_of_a_slab_atom_but_H_ang": 0.12, "bader_charge_e": 0.56, "atoms'_Hirshfeld_moments_muB": [2.1, 1.6, 1.7], "moment_of_the_cell_muB": 5.7, "work_function_eV": 3.35, "binding_within_the_cluster_lifted_off_and_frozen_eV": 3.92, "binding_of_that_frozen_cluster_to_the_slab_eV": 0.86, "distance_to_its_periodic_image_ang": 9.1, "atoms_from_its_middle_ang": ["Ti -0.03 1.29 0.00", "Ti -1.19 -0.66 0.00", "Ti 1.22 -0.63 -0.01"], "nearest_slab_atoms_ang": ["H -1.64 -0.18 -2.04", "H 0.95 -1.35 -2.03", "H 0.70 1.50 -2.03", "H 2.38 -0.24 -1.99", "H -0.99 2.14 -1.99", "H -1.35 -1.97 -2.00", "C 2.00 -1.20 -2.37", "C -2.01 -1.18 -2.38", "C 0.03 2.31 -2.37", "H -3.03 -1.33 -2.02", "H 2.63 -2.02 -2.02", "H 0.40 3.28 -2.04"]}, "heaped": {"shape": "planar", "raised_atoms": 2, "distances_between_neighbours_ang": [2.26, 2.37, 2.38], "each_atom's_nearest_in_the_slab_ang": ["H 2.15, H 2.20, H 2.21, H 2.26, H 2.26, H 2.42, C 2.59, C 2.60", "H 3.29", "H 3.16, H 3.17, H 3.58"], "heights_over_the_clean_slab's_highest_atom_but_H_ang": [1.29, 3.43, 3.33], "largest_move_of_a_slab_atom_but_H_ang": 0.12, "bader_charge_e": 0.49, "atoms'_Hirshfeld_moments_muB": [1.5, 1.3, 1.2], "moment_of_the_cell_muB": 4.2, "work_function_eV": 3.12, "binding_within_the_cluster_lifted_off_and_frozen_eV": 3.9, "binding_of_that_frozen_cluster_to_the_slab_eV": 0.69, "distance_to_its_periodic_image_ang": 9.6, "atoms_from_its_middle_ang": ["Ti -0.01 0.06 -1.39", "Ti 0.06 1.10 0.75", "Ti -0.05 -1.15 0.65"], "nearest_slab_atoms_ang": ["H 1.17 -1.52 -2.25", "H -2.01 0.15 -2.29", "H -1.29 -1.53 -2.24", "H 2.09 0.07 -2.24", "H 0.85 1.92 -2.34", "H -0.95 2.09 -2.30", "C 1.99 -0.92 -2.72", "C -2.04 -0.87 -2.72", "C -0.02 2.47 -2.73"]}, "reacted": {"shape": "planar", "distances_between_neighbours_ang": [2.51, 2.51, 3.18], "each_atom's_nearest_in_the_slab_ang": ["C 2.24, H 2.45, Si 2.47, Si 2.55, Si 2.55", "C 2.25, H 2.36, Si 2.47, Si 2.55, Si 2.55"], "heights_over_the_clean_slab's_highest_atom_but_H_ang": [-1.01, -1.01, -0.23], "slab_bonds_parted": {"C–Si": 2, "Si–Si": 1}, "largest_move_of_a_slab_atom_but_H_ang": 1.77, "atoms'_Hirshfeld_moments_muB": [-0.1, -0.1, 0.6], "moment_of_the_cell_muB": 0.5, "work_function_eV": 2.76, "distance_to_its_periodic_image_ang": 8.3, "atoms_from_its_middle_ang": ["Ti -0.28 -1.68 -0.26", "Ti 1.31 1.08 -0.26", "Ti -1.03 0.59 0.52"], "nearest_slab_atoms_ang": ["H -0.35 1.60 2.34", "H -1.54 -0.52 2.34", "C -0.93 -1.31 1.85", "C 0.64 1.49 1.86", "H 3.05 1.54 1.27", "H -3.29 1.46 0.88", "H 0.26 -3.50 1.29", "Si -0.53 2.40 -1.25", "Si -2.34 -0.74 -1.24", "Si -0.24 0.14 -2.05", "Si 2.22 -1.28 -0.57", "H -1.58 -2.19 1.94", "H 1.06 2.50 1.95", "Si 3.51 2.39 -1.15", "Si -0.30 -4.24 -1.14", "H -0.07 -1.46 2.52", "H 1.21 0.83 2.53", "C 3.63 2.33 0.76", "C -0.17 -4.37 0.77", "Si -2.24 -3.05 -1.89", "Si 1.52 3.47 -1.89", "Si 1.70 -3.18 -1.85", "Si 3.60 0.12 -1.86", "H 3.14 -0.82 1.69", "H 2.32 -2.37 1.66", "H 3.37 3.27 1.24", "H -1.13 -4.59 1.25"]}}, "lone_adatom": {"in_r²SCAN+rVV10": {"each_atom's_nearest_in_the_slab_ang": ["H 2.11, H 2.11, H 2.12, Si 2.47, Si 2.47, Si 2.48, C 2.55, C 2.55"], "heights_over_the_clean_slab's_highest_atom_but_H_ang": [-1.15], "largest_move_of_a_slab_atom_but_H_ang": 0.15, "bader_charge_e": 1.09, "atoms'_Hirshfeld_moments_muB": [1.6], "moment_of_the_cell_muB": 2.0, "highest_filled_and_lowest_empty_level_on_the_mesh_from_the_vacuum_eV": [-2.5, -2.43]}}, "free_atom's_unpaired_electrons": {"r²SCAN+rVV10": 4.0, "HSE06+D3(BJ)": 2.0}, "bulk_metal_cohesive_energy_eV": {"r²SCAN+rVV10": 4.88}, "clean_slab_in_r²SCAN+rVV10": {"band_edges_from_the_vacuum_on_a_3x3_mesh_through_Gamma_eV": [-3.96, -2.72]}, "other_runs": "Those of the lone adatom, the clean slab and the other references are in this pair's record of two atoms, and each smaller cluster's in its own.", "notes_on_the_results": {"doubts": ["The lone adatom lies 1.1 Å below the slab's highest atom but H, and so in the surface or a hollow of it.", "An atom of the flat cluster of 2 lies 1.1 Å below the slab's highest atom but H, and so in the surface or a hollow of it.", "In r²SCAN+rVV10 the lone adatom has sunk into the surface, while 3 of the 3 atoms of the cluster that the energies use lie over 1.5 Å higher. So its bindings against lone adatoms include the cost of bringing those up, and don't say how atoms bind when they meet on top of the surface.", "The lowest cluster of 2 lies at another depth than this size's, by over 1.5 Å. So a binding that counts from such a one includes a change of place, and can be large and of either sign.", "The lone adatom is only metastable. A separate search found one that stretches or opens a bond of the surface, and is more strongly bound by 0.15 eV in r²SCAN+rVV10 (6% of its binding).", "With 2 and 3 Ti a reacted structure lies lower in r²SCAN+rVV10, so the intact ones that the energies use are only metastable.", "The program questioned the state or energy of the lone adatom in HSE06+D3(BJ) (gap_may_close)."]}, "run_times": ["relaxations with a learned potential, and not DFT, 4 runs (102 atoms): 1 to 14 s each on one shared H100.", "search for a cluster's structures on the learned potential PET-MAD-S v1.6.0 (102 atoms): 1,113 s on 8 vCPUs (Intel Xeon).", "search for a cluster's structures on the learned potential PET-OMat-S v1.0.0 (102 atoms): 762 s on 8 vCPUs (Intel Xeon).", "r²SCAN+rVV10 points of a first look at a cluster, in the DFT code, 6 runs (102 atoms): 105 to 289 s each on 8 vCPUs (AMD EPYC, Intel Xeon).", "r²SCAN+rVV10 points of a first look at a cluster (first steps chosen on PET-MAD-S v1.6.0, corrected to them), in the DFT code, 6 runs (102 atoms): 88 to 335 s each on 8 vCPUs (AMD EPYC, Intel Xeon).", "r²SCAN+rVV10 points of a first look at a cluster (first steps chosen on PET-OMat-S v1.0.0, corrected to them), in the DFT code, 10 runs (102 atoms): 92 to 283 s each on 8 vCPUs (AMD EPYC, Intel Xeon).", "r²SCAN+rVV10 points that relax a cluster (first steps chosen on PET-OMat-S v1.0.0, corrected to them), in the DFT code, 5 runs (102 atoms): 72 to 650 s each on 8 vCPUs (AMD EPYC, AMD EPYC 9755, Intel Xeon).", "r²SCAN+rVV10 points that relax a cluster (first steps chosen on PET-MAD-S v1.6.0, corrected to them), in the DFT code, 3 runs (102 atoms): 63 to 439 s each on 8 vCPUs (AMD EPYC, Intel Xeon).", "r²SCAN+rVV10 points that relax a cluster, in the DFT code, 3 runs (102 atoms): 137 to 187 s each on 8 vCPUs (AMD EPYC).", "r²SCAN+rVV10 points that relax a cluster, with the search for lower states (first steps chosen on PET-OMat-S v1.0.0, corrected to them), in the DFT code, 2 runs (102 atoms): 2,139 to 2,707 s each on 16 vCPUs (AMD EPYC, Intel Xeon).", "r²SCAN+rVV10 points that relax a cluster, with the search for lower states (first steps chosen on PET-MAD-S v1.6.0, corrected to them), in the DFT code, 3 runs (102 atoms): 296 to 4,524 s each on 16 vCPUs (AMD EPYC, Intel Xeon).", "r²SCAN+rVV10 points that relax a cluster, with the search for lower states, in the DFT code (102 atoms): 1,209 s on 16 vCPUs (Intel Xeon).", "search for a cluster's structures at the lone adatom's depth, on the learned potential PET-MAD-S v1.6.0, 2 runs (102 atoms): 216 to 334 s each on 16 vCPUs (AMD EPYC, Intel Xeon).", "search for a cluster's structures at the lone adatom's depth, on the learned potential PET-OMat-S v1.0.0, 2 runs (102 atoms): 143 to 172 s each on 16 vCPUs (AMD EPYC).", "r²SCAN+rVV10 points of a first look at a cluster (first steps chosen on PET-MAD-S v1.6.0, corrected to them), in the DFT code (102 atoms): 28 s on one H100.", "r²SCAN+rVV10 points that relax a cluster (first steps chosen on PET-MAD-S v1.6.0, corrected to them), in the DFT code (102 atoms): 24 s on one H100.", "PBEsol points that relax a cluster, with the search for lower states (first steps chosen on PET-MAD-S v1.6.0, corrected to them), in the DFT code (102 atoms): 812 s on 16 vCPUs (Intel Xeon 6975P-C).", "rev-vdW-DF2 points that relax a cluster, with the search for lower states (first steps chosen on PET-MAD-S v1.6.0, corrected to them), in the DFT code (102 atoms): 1,345 s on 16 vCPUs (AMD EPYC 9755).", "r²SCAN+rVV10 single points of a cluster lifted off its slab, with the search for lower states, in the DFT code, 2 runs (3 atoms): 220 to 264 s each on 8 vCPUs (AMD EPYC 9755).", "PBEsol points that relax a cluster, with the search for lower states, in the DFT code, 2 runs (102 atoms): 133 to 672 s each on 16 vCPUs (AMD EPYC, Intel Xeon).", "rev-vdW-DF2 points that relax a cluster, with the search for lower states, in the DFT code (102 atoms): 367 s on 16 vCPUs (AMD EPYC)."]}